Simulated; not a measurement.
{"subject": "Diffusion of Si in place of Ni, with one Ni vacancy, along the coincidence interface of NiAl(110) with Si-terminated 3C-SiC(111)", "series": ["Vacancies, alone or with a guest, diffusing along the coincidence interface of NiAl(110) with Si-terminated 3C-SiC(111), in which the moving element changes", "Diffusion of Si in place of Ni, with one Ni vacancy, along interfaces of NiAl (CsCl type), in which the liner or cap changes"], "method": "Plane-wave PAW r²SCAN, at a cutoff of 480 eV, with no spin–orbit coupling, zero-point energy, tunnelling or entropy. The periodic cell has 232 sites and one defect, 8.1 Å from its images. Its size is fixed, as are the atoms at its second interface, 12.2 Å away through the NiAl and 10.3 Å on the other side. The perfect crystal's cell has 128 sites, and meshes that are about as dense. A learned potential proposed the defect's forms and the hops between them, some of several atoms at once, from 4.5 Å into the NiAl, where heights are negative, to 1.0 Å beyond the interface. The guest wasn't tried on the sites of the SiC or inside that, where it may lie lower. An optimiser of ours then relaxed on r²SCAN's forces the forms that might be lowest, and the forms and saddles of the lowest routes, aiming at 0.03 eV/Å, on 3 k-points and with a Gaussian smearing of 0.25 eV. Those runs had no spin. It passed by those of the host's hops that the potential, corrected by the case's DFT results, put about 0.3 eV or more under their route's top. For some lesser hop it found only a path that stays under the route's top, and no saddle. Hops in which atoms pass from site to site in a ring round the cell, or that take an antisite about half its width from the rest of the defect, were left out. Each relaxed hop was traced from end to end, in steps that move no atom by more than about 1 Å, so a short one may have no points but its ends and its top. No frequencies were calculated. Each energy is a single point on 22 k-points, with a search for lower electronic states, extrapolated from a smearing of 0.15 eV. There the program solves a few k-points and interpolates to the rest, and the search's trials take a coarser mesh. The other methods are such single points on r²SCAN's deciding structures, on 22 k-points, scaled to their own volume of NiAl: PBEsol (390 eV, lengths × 0.9993) and RPBE (390 eV, lengths × 1.0186). Lengths, charges and moments are r²SCAN's. A route is a chain of hops that carries Si on without end, at least partly along the named direction, and its migration barrier is its highest point over that defect's lowest form. A guest and its vacancy or extra atom travel together, within about half the cell's width, so routes on which they part are left out. Of the host's atoms only Ni was sent from site to site, so forms and routes with antisites weren't sought, though any that turned up count. They could raise or lower the barrier. Each migration barrier counts from the lowest state in its own cell, so where the interface binds the mover it can have a higher one than the crystal and still carry more.", "known_errors": "In random cases without a gap, a second search, twice as hard and on another potential, changed the easiest direction's value by 0.03 eV on average (2% of the mean value), and by over 0.1 eV in 4 of 32, and the other direction's by 0.02 eV on average (1% of the mean value), and by over 0.1 eV in 3 of 32. In tests, mostly of metals' grain boundaries, a new search in a cell of about twice the area changed the easiest direction's value by 0.15 eV on average (8% of the mean value), and by over 0.1 eV in 7 of 12, and the other direction's by 0.13 eV on average (6% of the mean value), and by over 0.1 eV in 3 of 11. One ordered boundary or interface at 0 K isn't a real one, which is more disordered and has many routes. ", "lab_check": "This sort missed its lab check, of activation energies along wires' interfaces. Differences between liners or caps were off by 0.39 eV, or 128% of their measured size. Real liners and caps are often amorphous, and ours are crystals.", "clean_interface": {"method": "r²SCAN", "surface_cells_of_wire_and_partner": [10, 14], "angle_between_their_shortest_lattice_vectors_deg": 10.9, "wire_strain_percent": 0, "partner_principal_strains_percent": [1.4, -0.6], "wire_thickness_A": 12.2, "partner_thickness_A": 10.4, "wire_atoms_in_a_full_layer": 20, "wire_atoms_added_at_the_interface": 0, "wires_outer_layers": [{"atoms": 20, "spacing_from_the_partners_first_layer_A": 2.3}], "pairs_across_the_interface": {"Al-C": {"shortest_A": 3.08}, "Al-Si": {"shortest_A": 2.46, "within_2.78_A": {"pairs_per_nm2": 5.2, "mean_A": 2.58}}, "Ni-C": {"shortest_A": 2.21, "within_2.4_A": {"pairs_per_nm2": 0.9, "mean_A": 2.21}}, "Ni-Si": {"shortest_A": 2.33, "within_2.82_A": {"pairs_per_nm2": 11.2, "mean_A": 2.45}}}, "work_of_separation_J_m2": 3.04, "work_of_adhesion_against_a_perfect_face_J_m2": 3.04, "work_of_parting_one_layer_within_the_wire_J_m2": 3.46, "found_by": "learned potentials' searches over translations and the number of the wire's formula units, with the lowest forms relaxed in r²SCAN. The orientation and termination were chosen, and the interface was kept sharp."}, "doubts": ["Some of these results are doubtful; see the notes after them."], "in_the_perfect_crystal": [{"defect": "Si in place of Ni, with one Ni vacancy", "searched": {"PET-MAD": {"starts": 20, "forms": 7, "paths": 30}, "r²SCAN": {"forms": 6, "paths": 3, "further_tops_looked_at": 1}}, "forms": [{"form": "A", "Si": {"neighbours_A": {"Ni": [2.33, 2.38, 2.38, 2.41, 2.41, 2.44], "Al": [2.57, 2.73, 2.73, 2.86, 2.92]}, "next_atom_beyond_those_A": 3.11, "Voronoi_volume_A3": 12.3, "from_the_nearest_Ni_site_A": 2.32}, "antisites": ["Al on Ni, 4.0 Å from the empty site", "Si on Al, 2.5 Å from the empty site"], "element_of_the_empty_site": "Ni", "emptiest_Ni_site_before_it_was_emptied": {"neighbours_A": {"Al": [2.48, 2.48, 2.48, 2.48, 2.48, 2.48, 2.48, 2.48], "Ni": [2.86, 2.86, 2.86, 2.86, 2.86, 2.86]}, "next_atom_beyond_those_A": 4.05, "Voronoi_volume_A3": 11.7}, "nearest_atom_to_that_site_now_A": 0.08, "Si_to_that_A": 2.65, "host_atoms_well_off_their_sites": 1, "over_the_lowest_form_eV": {"r²SCAN": 0.0}}, {"form": "B", "Si": {"neighbours_A": {"Al": [2.56, 2.56, 2.57, 2.57, 2.58, 2.58, 2.6, 2.6], "Ni": [2.77, 2.77, 2.78, 2.8, 2.9, 2.9]}, "next_atom_beyond_those_A": 4.0, "Voronoi_volume_A3": 12.6, "from_the_nearest_Ni_site_A": 0.06, "Bader_charge_e": -1.73}, "emptiest_Ni_site_before_it_was_emptied": {"neighbours_A": {"Al": [2.48, 2.48, 2.48, 2.48, 2.48, 2.48, 2.48, 2.48], "Ni": [2.86, 2.86, 2.86, 2.86, 2.86, 2.86]}, "next_atom_beyond_those_A": 4.05, "Voronoi_volume_A3": 11.7}, "nearest_atom_to_that_site_now_A": 2.36, "Si_to_that_A": 3.99, "over_the_lowest_form_eV": {"r²SCAN": 0.19}}, {"form": "C", "Si": {"neighbours_A": {"Ni": [2.32, 2.38, 2.38, 2.38, 2.38, 2.39], "Al": [2.61, 2.75, 2.82, 2.82]}, "next_atom_beyond_those_A": 2.98, "Voronoi_volume_A3": 12.3, "from_the_nearest_Ni_site_A": 2.34, "Bader_charge_e": -0.17}, "antisites": ["Al on Ni, 2.9 Å from the empty site", "Si on Al, 2.5 Å from the empty site"], "element_of_the_empty_site": "Ni", "emptiest_Ni_site_before_it_was_emptied": {"neighbours_A": {"Al": [2.48, 2.48, 2.48, 2.48, 2.48, 2.48, 2.48, 2.48], "Ni": [2.86, 2.86, 2.86, 2.86, 2.86, 2.86]}, "next_atom_beyond_those_A": 4.05, "Voronoi_volume_A3": 11.7}, "nearest_atom_to_that_site_now_A": 0.06, "Si_to_that_A": 2.63, "host_atoms_well_off_their_sites": 1, "over_the_lowest_form_eV": {"r²SCAN": 0.25}}], "main_hops": [{"hop": 1, "between_forms": ["B", "A"], "atoms_that_move_A": [["Si", 2.31], ["Al", 2.29]], "Si_at_the_top": {"neighbours_A": {"Ni": [2.33, 2.43, 2.43, 2.95, 2.98], "Al": [2.46, 2.46, 2.46, 2.57, 2.8, 2.91, 2.91]}, "next_atom_beyond_those_A": 3.35, "Voronoi_volume_A3": 12.9}, "top_over_its_two_ends_eV": {"r²SCAN": [0.95, 1.14]}, "top_over_the_lowest_form_eV": {"r²SCAN": 1.14}}, {"hop": 2, "between_forms": ["A", "C"], "atoms_that_move_A": [["Ni", 2.85]], "Ni_at_the_top": {"neighbours_A": {"Si": [2.08], "Al": [2.26, 2.3, 2.5], "Ni": [2.71]}, "next_atom_beyond_those_A": 2.74, "Voronoi_volume_A3": 14.8}, "top_over_its_two_ends_eV": {"r²SCAN": [2.18, 1.92]}, "top_over_the_lowest_form_eV": {"r²SCAN": 2.18}}], "lowest_route_in_any_direction": {"hops_in_a_repeat": 14, "repeat_A": 5.73, "highest_hop": 2, "migration_barrier_eV": {"r²SCAN": 2.18, "PBEsol": 2.05, "RPBE": 1.81}}}], "at_the_interface": [{"defect": "Si in place of Ni, with one Ni vacancy", "searched": {"PET-MAD": {"starts": 278, "forms": 351, "paths": 772}, "r²SCAN": {"forms": 81, "paths": 46, "further_tops_looked_at": 27}}, "forms": [{"form": "A", "Si": {"height_A": -1.06, "neighbours_A": {"Si": [2.37], "Al": [2.54, 2.61, 2.62, 2.68, 2.72, 2.79], "Ni": [2.56, 2.69]}, "next_atom_beyond_those_A": 3.2, "Voronoi_volume_A3": 14.6, "from_the_nearest_Ni_site_A": 0.27}, "emptiest_Ni_site_before_it_was_emptied": {"height_A": -1.01, "neighbours_A": {"Al": [2.43, 2.45, 2.55, 2.55, 2.57, 2.63], "Si": [2.5, 2.88], "Ni": [2.83, 2.96, 3.03, 3.04], "C": [2.94]}, "next_atom_beyond_those_A": 3.29, "Voronoi_volume_A3": 13.4}, "nearest_atom_to_that_site_now_A": 1.99, "Si_to_that_A": 4.6, "over_the_lowest_form_eV": {"r²SCAN": 0.0}}, {"form": "B", "Si": {"height_A": -1.02, "neighbours_A": {"Si": [2.39], "Ni": [2.48, 2.5], "Al": [2.56, 2.6, 2.61, 2.62, 2.8, 2.97]}, "next_atom_beyond_those_A": 3.16, "Voronoi_volume_A3": 14.4, "from_the_nearest_Ni_site_A": 0.48}, "emptiest_Ni_site_before_it_was_emptied": {"height_A": -1.16, "neighbours_A": {"Al": [2.36, 2.44, 2.51, 2.53, 2.54, 2.62], "Si": [2.42], "Ni": [2.84, 2.89, 2.96]}, "next_atom_beyond_those_A": 3.03, "Voronoi_volume_A3": 13.3}, "nearest_atom_to_that_site_now_A": 1.66, "Si_to_that_A": 4.27, "over_the_lowest_form_eV": {"r²SCAN": 0.04}}, {"form": "C", "Si": {"height_A": -1.06, "neighbours_A": {"Al": [2.46, 2.57, 2.6, 2.66, 2.72, 2.75], "Si": [2.5], "Ni": [2.6, 2.77], "C": [3.04]}, "next_atom_beyond_those_A": 3.15, "Voronoi_volume_A3": 14.7, "from_the_nearest_Ni_site_A": 0.31, "Bader_charge_e": -1.45}, "emptiest_Ni_site_before_it_was_emptied": {"height_A": -0.42, "neighbours_A": {"C": [2.21], "Si": [2.42, 2.42, 2.43], "Al": [2.53, 2.55, 2.6, 2.65], "Ni": [2.83, 2.88]}, "next_atom_beyond_those_A": 3.02, "Voronoi_volume_A3": 13.0}, "nearest_atom_to_that_site_now_A": 2.16, "Si_to_that_A": 3.06, "over_the_lowest_form_eV": {"r²SCAN": 0.43}}, {"form": "D", "Si": {"height_A": -1.08, "neighbours_A": {"Ni": [2.48, 2.6], "Al": [2.52, 2.57, 2.61, 2.62, 2.7, 2.73], "Si": [2.55]}, "next_atom_beyond_those_A": 3.04, "Voronoi_volume_A3": 14.0, "from_the_nearest_Ni_site_A": 0.22, "Bader_charge_e": -1.17}, "emptiest_Ni_site_before_it_was_emptied": {"height_A": -3.3, "neighbours_A": {"Al": [2.42, 2.43, 2.44, 2.46, 2.48, 2.49, 2.5, 2.52], "Ni": [2.78, 2.78, 2.83, 2.86, 2.92]}, "next_atom_beyond_those_A": 3.52, "Voronoi_volume_A3": 11.7}, "nearest_atom_to_that_site_now_A": 2.36, "Si_to_that_A": 4.03, "over_the_lowest_form_eV": {"r²SCAN": 0.95}}, {"form": "E", "Si": {"height_A": -3.42, "neighbours_A": {"Al": [2.51, 2.51, 2.53, 2.55, 2.57, 2.59, 2.61, 2.66], "Ni": [2.58, 2.63, 2.66, 2.87, 3.11]}, "next_atom_beyond_those_A": 3.55, "Voronoi_volume_A3": 12.4, "from_the_nearest_Ni_site_A": 0.17, "Bader_charge_e": -1.85}, "emptiest_Ni_site_before_it_was_emptied": {"height_A": -1.01, "neighbours_A": {"Al": [2.43, 2.45, 2.55, 2.55, 2.57, 2.63], "Si": [2.5, 2.88], "Ni": [2.83, 2.96, 3.03, 3.04], "C": [2.94]}, "next_atom_beyond_those_A": 3.29, "Voronoi_volume_A3": 13.4}, "nearest_atom_to_that_site_now_A": 2.31, "Si_to_that_A": 4.2, "over_the_lowest_form_eV": {"r²SCAN": 1.03}}, {"form": "F", "Si": {"height_A": -1.0, "neighbours_A": {"Al": [2.44, 2.58, 2.58, 2.58, 2.71, 2.74], "Si": [2.49], "Ni": [2.67], "C": [2.97]}, "next_atom_beyond_those_A": 3.12, "Voronoi_volume_A3": 14.4, "from_the_nearest_Ni_site_A": 0.27, "Bader_charge_e": -1.78}, "emptiest_Ni_site_before_it_was_emptied": {"height_A": -3.22, "neighbours_A": {"Al": [2.45, 2.45, 2.47, 2.47, 2.47, 2.49, 2.49, 2.53], "Ni": [2.82, 2.82, 2.83, 2.83, 2.93, 2.96]}, "next_atom_beyond_those_A": 4.0, "Voronoi_volume_A3": 11.7}, "nearest_atom_to_that_site_now_A": 2.37, "Si_to_that_A": 2.91, "over_the_lowest_form_eV": {"r²SCAN": 1.11}}], "main_hops": [{"hop": 1, "between_forms": ["E", "D"], "atoms_that_move_A": [["Si", 4.08]], "Si_at_the_top": {"height_A": -1.81, "neighbours_A": {"Ni": [2.19, 2.32], "Al": [2.23, 2.29]}, "next_atom_beyond_those_A": 2.64, "Voronoi_volume_A3": 15.2, "Bader_charge_e": -1.38}, "top_over_its_two_ends_eV": {"r²SCAN": [2.0, 2.08]}, "top_over_the_lowest_form_eV": {"r²SCAN": 3.03}}, {"hop": 2, "between_forms": ["one that isn't listed", "F"], "atoms_that_move_A": [["Ni", 2.95]], "Ni_at_the_top": {"height_A": -2.57, "neighbours_A": {"Al": [2.21, 2.29, 2.29, 2.52], "Si": [2.38], "Ni": [2.65]}, "next_atom_beyond_those_A": 2.84, "Voronoi_volume_A3": 14.5, "Bader_charge_e": -1.55}, "top_over_the_lowest_form_eV": {"r²SCAN": 3.12}}, {"hop": 3, "between_forms": ["C", "F"], "atoms_that_move_A": [["Ni", 4.37]], "Ni_at_the_top": {"height_A": -1.91, "neighbours_A": {"Si": [2.14], "Al": [2.2, 2.23, 2.41, 2.45]}, "next_atom_beyond_those_A": 2.89, "Voronoi_volume_A3": 14.6}, "top_over_its_two_ends_eV": {"r²SCAN": [2.71, 2.03]}, "top_over_the_lowest_form_eV": {"r²SCAN": 3.15}}], "lowest_route_along_[001]": {"hops_in_a_repeat": 32, "repeat_A": {"[001]": 14.32, "[1-10]": 8.1}, "highest_hop": 3, "migration_barrier_eV": {"r²SCAN": 3.15, "PBEsol": 3.02, "RPBE": 2.66}}, "lowest_route_along_[1-10]": {"hops_in_a_repeat": 32, "repeat_A": {"[001]": 14.32, "[1-10]": 8.1}, "highest_hop": 3, "migration_barrier_eV": {"r²SCAN": 3.15, "PBEsol": 3.02, "RPBE": 2.66}}}], "result": {"in the perfect crystal": {"migration_barrier_eV": {"r²SCAN": 2.18, "PBEsol": 2.05, "RPBE": 1.81}}, "along [001]": {"migration_barrier_eV": {"r²SCAN": 3.15, "PBEsol": 3.02, "RPBE": 2.66}}, "along [1-10]": {"migration_barrier_eV": {"r²SCAN": 3.15, "PBEsol": 3.02, "RPBE": 2.66}}, "segregation_energy_eV_negative_if_bound": {"r²SCAN": -1.14, "PBEsol": -1.04, "RPBE": -1.13}, "easiest_top_over_the_lowest_state_in_the_perfect_crystal_eV": {"r²SCAN": 2.0, "PBEsol": 1.99, "RPBE": 1.53}, "easiest_direction_less_the_perfect_crystal_eV": {"r²SCAN": 0.97, "PBEsol": 0.97, "RPBE": 0.84}, "agreement": "The methods agree on the sign. In r²SCAN, PBEsol and RPBE the migration barrier is higher along the interface. They span 0.13 eV, or 13% of the largest.", "with_the_segregation_energy_counted": {"about": "That difference plus the segregation energy is the change in the activation energy of the flux that this defect carries, while it's dilute and in equilibrium with the perfect crystal. A strongly bound one soon fills its sites, and then gains less. Another defect may carry more.", "easiest_direction_less_the_perfect_crystal_eV": {"r²SCAN": -0.17, "PBEsol": -0.06, "RPBE": -0.28}, "agreement": "The methods agree on the sign. In r²SCAN, PBEsol and RPBE that flux has a lower activation energy along the interface. They span 0.22 eV, or 79% of the largest."}, "log10_rates": {"about": "The common logarithm of (kT/h) exp(−E/kT), per second, with that migration barrier as E. The prefactor is assumed, and entropies and correlation are left out, so it may be off by a few powers of ten. It's for a defect that is already there.", "at_100_C": {"easiest direction": {"r²SCAN": -29.7, "PBEsol": -27.9, "RPBE": -23.0, "spread": 6.7}, "perfect crystal": {"r²SCAN": -16.6, "PBEsol": -14.8, "RPBE": -11.6, "spread": 5.0}}, "at_400_C": {"easiest direction": {"r²SCAN": -10.4, "PBEsol": -9.5, "RPBE": -6.8, "spread": 3.6}, "perfect crystal": {"r²SCAN": -3.2, "PBEsol": -2.2, "RPBE": -0.4, "spread": 2.8}}}}, "structures": {"of": "Si in place of Ni, with one Ni vacancy, at the interface, relaxed in r²SCAN", "cell_A": [[0.0, 8.0993, 0.0], [-14.3177, 0.0, 0.0], [-0.8607, 0.5559, 22.5271]], "interface_at_z_A": 11.26, "symbols": "Al Al Al Al Al Al Al Al Al Al Si Si Si Si Si Si Si Si Si Si Si Si Si Si C C C C C C C C C C C C C C Ni Ni Ni Ni Ni Ni Ni Ni Ni Ni Al Al Al Al Al Al Al Al Al Al Al Al Al Al Al Al Al Al Al Al Al Al Al Al Al Al Al Al Al Al Al Al Al Al Al Al Al Al Al Al Al Al Al Al Al Al Al Al Al Al Si Si Si Si Si Si Si Si Si Si Si Si Si Si C C C C C C C C C C C C C C Si Si Si Si Si Si Si Si Si Si Si Si Si Si C C C C C C C C C C C C C C Si Si Si Si Si Si Si Si Si Si Si Si Si Si C C C C C C C C C C C C C C Ni Ni Ni Ni Ni Ni Ni Ni Ni Ni Ni Ni Ni Ni Ni Ni Ni Ni Ni Ni Ni Ni Ni Ni Ni Ni Ni Ni Ni Ni Ni Ni Ni Ni Ni Ni Ni Ni Ni Ni Ni Ni Ni Ni Ni Ni Ni Ni Si", "lowest_form_A": [[3.6, -5.19, 22.38], [4.56, -1.76, 0.01], [6.37, -5.08, 22.5], [7.32, -1.6, 0.0], [9.15, -5.04, 22.47], [9.3, -0.97, 22.52], [12.08, -5.1, 22.45], [12.23, -1.12, 22.46], [0.71, -5.25, 22.44], [0.87, -1.23, 22.45], [12.34, -2.33, 19.96], [1.07, -2.9, 19.98], [4.13, -3.46, 20.0], [7.25, -4.01, 20.0], [10.3, -4.6, 19.94], [13.34, -5.19, 19.94], [2.07, -5.78, 19.99], [5.16, -6.37, 20.08], [8.26, -6.94, 20.05], [11.32, -7.52, 19.98], [0.05, 0.02, 19.97], [3.09, -0.55, 20.0], [6.19, -1.16, 19.96], [9.28, -1.75, 19.97], [-0.62, -3.47, 20.56], [2.45, -4.05, 20.63], [5.53, -4.59, 20.65], [8.61, -5.18, 20.53], [11.64, -5.78, 20.58], [0.36, -6.33, 20.63], [3.43, -6.91, 20.68], [6.54, -7.54, 20.73], [9.64, 0.0, 20.66], [12.68, -0.56, 20.57], [1.4, -1.14, 20.51], [4.49, -1.73, 20.64], [7.57, -2.28, 20.61], [10.65, -2.88, 20.56], [3.3, -7.8, 0.06], [3.07, -3.89, 0.06], [5.9, -7.74, 0.18], [5.03, -3.13, 22.41], [8.5, -7.68, 0.1], [8.68, -3.48, 0.05], [10.6, -7.08, 22.41], [11.54, -3.57, 0.05], [-0.55, -7.27, 22.4], [0.19, -3.8, 0.05], [4.48, -3.72, 1.98], [4.48, -7.76, 2.1], [7.27, -3.66, 1.99], [7.28, -7.71, 2.12], [10.14, -3.64, 1.98], [10.13, -7.69, 1.94], [13.04, -3.68, 1.96], [13.04, -7.73, 1.84], [1.62, -3.73, 1.98], [1.63, -7.78, 1.91], [4.44, -1.68, 4.06], [4.45, -5.72, 4.03], [7.29, -1.67, 4.07], [7.31, -5.71, 4.03], [10.19, -1.66, 3.98], [10.16, -5.72, 3.98], [13.08, -1.66, 3.94], [13.01, -5.73, 3.94], [1.59, -1.67, 3.98], [1.58, -5.73, 3.97], [4.44, -7.76, 6.11], [4.43, -3.7, 6.04], [7.32, -7.76, 6.1], [7.31, -3.72, 6.02], [10.22, -7.75, 5.98], [10.17, -3.72, 5.98], [13.05, -7.75, 5.93], [13.04, -3.71, 5.96], [1.54, -7.75, 5.99], [1.59, -3.69, 6.01], [4.41, -5.75, 8.06], [4.4, -1.66, 8.12], [7.32, -5.75, 8.05], [7.4, -1.74, 8.0], [10.21, -5.76, 8.12], [10.24, -1.71, 8.03], [12.98, -5.73, 8.06], [13.08, -1.68, 8.05], [1.51, -5.7, 8.0], [1.53, -1.65, 8.09], [4.42, -3.67, 10.05], [4.29, -7.65, 10.09], [7.35, -3.79, 10.0], [7.63, -7.43, 10.09], [10.22, -3.75, 10.02], [10.32, -7.81, 10.01], [13.0, -3.72, 10.01], [13.03, -7.75, 10.02], [1.5, -3.63, 10.01], [1.49, -7.7, 10.0], [3.12, -0.65, 12.42], [6.14, -1.19, 12.56], [9.19, -1.76, 12.34], [12.26, -2.3, 12.34], [1.02, -2.85, 12.42], [4.12, -3.47, 12.49], [7.16, -4.07, 12.46], [10.25, -4.65, 12.45], [13.38, -5.24, 12.38], [2.12, -5.8, 12.32], [5.17, -6.37, 12.39], [8.19, -6.98, 12.46], [11.28, -7.54, 12.47], [0.05, -0.09, 12.42], [4.47, -1.75, 13.15], [7.53, -2.33, 13.1], [10.58, -2.89, 13.04], [13.64, -3.48, 13.02], [2.4, -4.06, 13.04], [5.48, -4.64, 13.11], [8.55, -5.23, 13.06], [11.65, -5.79, 13.05], [0.41, -6.41, 13.0], [3.46, -6.97, 13.03], [6.5, -7.54, 13.11], [9.58, -0.03, 13.06], [12.64, -0.59, 13.06], [1.42, -1.17, 13.12], [1.41, -1.17, 14.99], [4.47, -1.74, 15.01], [7.54, -2.32, 14.98], [10.6, -2.9, 14.93], [13.66, -3.48, 14.92], [2.42, -4.06, 14.95], [5.49, -4.64, 14.99], [8.56, -5.22, 14.96], [11.64, -5.79, 14.95], [0.39, -6.38, 14.92], [3.45, -6.96, 14.94], [6.51, -7.53, 14.99], [9.58, -0.02, 14.95], [12.65, -0.59, 14.95], [2.77, -2.33, 15.6], [5.84, -2.9, 15.61], [8.9, -3.48, 15.58], [11.97, -4.05, 15.55], [0.72, -4.64, 15.55], [3.78, -5.22, 15.59], [6.86, -5.79, 15.62], [9.93, -6.37, 15.57], [13.0, -6.95, 15.55], [1.75, -7.52, 15.58], [4.81, 0.01, 15.61], [7.88, -0.58, 15.59], [10.95, -1.16, 15.57], [-0.3, -1.74, 15.57], [-0.29, -1.74, 17.46], [2.77, -2.32, 17.49], [5.85, -2.9, 17.49], [8.91, -3.47, 17.46], [11.98, -4.04, 17.44], [0.72, -4.63, 17.45], [3.79, -5.21, 17.5], [6.87, -5.79, 17.51], [9.93, -6.37, 17.47], [12.99, -6.94, 17.44], [1.75, -7.52, 17.47], [4.81, 0.01, 17.5], [7.89, -0.57, 17.48], [10.96, -1.16, 17.46], [1.07, -2.9, 18.08], [4.15, -3.47, 18.11], [7.22, -4.04, 18.1], [10.29, -4.62, 18.05], [13.34, -5.2, 18.05], [2.08, -5.78, 18.1], [5.16, -6.36, 18.16], [8.23, -6.95, 18.13], [11.3, -7.51, 18.08], [0.04, 0.02, 18.07], [3.12, -0.57, 18.11], [6.19, -1.14, 18.1], [9.26, -1.72, 18.08], [12.33, -2.31, 18.06], [3.05, -5.78, 1.97], [3.08, -1.71, 1.93], [5.85, -5.72, 1.97], [5.9, -1.66, 2.04], [8.67, -5.66, 1.93], [8.71, -1.6, 2.03], [11.54, -5.68, 1.88], [11.62, -1.64, 1.93], [0.14, -5.74, 1.92], [0.22, -1.68, 1.86], [3.02, -3.72, 3.99], [3.0, -7.74, 4.02], [5.87, -3.69, 3.99], [5.87, -7.74, 4.15], [8.73, -3.67, 3.98], [8.74, -7.77, 4.04], [11.61, -3.68, 3.97], [11.62, -7.76, 3.89], [0.16, -3.71, 3.97], [0.15, -7.73, 3.88], [2.98, -1.66, 6.07], [3.0, -5.74, 6.03], [5.85, -1.67, 6.13], [5.87, -5.74, 6.03], [8.79, -1.68, 6.03], [8.77, -5.76, 6.06], [11.64, -1.7, 5.98], [11.61, -5.71, 6.03], [0.15, -1.7, 6.02], [0.13, -5.71, 5.97], [2.94, -7.7, 8.03], [2.99, -3.68, 8.09], [5.99, -7.87, 8.3], [5.86, -3.8, 8.01], [8.84, -7.8, 8.04], [8.8, -3.73, 8.03], [11.65, -7.83, 7.95], [11.62, -3.69, 7.96], [0.1, -7.69, 7.98], [0.1, -3.72, 7.99], [2.79, -5.68, 10.02], [2.93, -1.51, 10.17], [5.74, -5.79, 10.08], [8.83, -1.69, 10.04], [11.63, -5.8, 10.81], [11.72, -1.77, 10.05], [0.03, -5.65, 10.06], [0.16, -1.61, 10.31], [6.14, -1.48, 10.2]], "top_of_the_easiest_route_A": [[3.6, -5.19, 22.38], [4.56, -1.76, 0.01], [6.37, -5.08, 22.5], [7.32, -1.6, 0.0], [9.15, -5.04, 22.47], [9.3, -0.97, 22.52], [12.08, -5.1, 22.45], [12.23, -1.12, 22.46], [0.71, -5.25, 22.44], [0.87, -1.23, 22.45], [12.34, -2.33, 19.96], [1.07, -2.9, 19.98], [4.13, -3.46, 20.0], [7.25, -4.01, 20.0], [10.3, -4.6, 19.94], [13.34, -5.19, 19.94], [2.07, -5.78, 19.99], [5.16, -6.37, 20.08], [8.26, -6.94, 20.05], [11.32, -7.52, 19.98], [0.05, 0.02, 19.97], [3.09, -0.55, 20.0], [6.19, -1.16, 19.96], [9.28, -1.75, 19.97], [-0.62, -3.47, 20.56], [2.45, -4.05, 20.63], [5.53, -4.59, 20.65], [8.61, -5.18, 20.53], [11.64, -5.78, 20.58], [0.36, -6.33, 20.63], [3.43, -6.91, 20.68], [6.54, -7.54, 20.73], [9.64, 0.0, 20.66], [12.68, -0.56, 20.57], [1.4, -1.14, 20.51], [4.49, -1.73, 20.64], [7.57, -2.28, 20.61], [10.65, -2.88, 20.56], [3.3, -7.8, 0.06], [3.07, -3.89, 0.06], [5.9, -7.74, 0.18], [5.03, -3.13, 22.41], [8.5, -7.68, 0.1], [8.68, -3.48, 0.05], [10.6, -7.08, 22.41], [11.54, -3.57, 0.05], [-0.55, -7.27, 22.4], [0.19, -3.8, 0.05], [4.47, -3.72, 1.98], [4.47, -7.76, 2.09], [7.26, -3.66, 1.99], [7.28, -7.71, 2.11], [10.14, -3.64, 1.98], [10.13, -7.69, 1.95], [13.03, -3.68, 1.94], [13.03, -7.74, 1.83], [1.61, -3.73, 1.97], [1.62, -7.78, 1.89], [4.42, -1.69, 4.03], [4.44, -5.73, 4.01], [7.28, -1.68, 4.05], [7.28, -5.71, 4.01], [10.2, -1.65, 3.99], [10.15, -5.72, 3.95], [13.05, -1.66, 3.95], [13.03, -5.73, 3.89], [1.58, -1.68, 3.96], [1.56, -5.73, 3.95], [4.37, -7.77, 6.0], [4.42, -3.71, 6.02], [7.35, -7.77, 6.1], [7.27, -3.72, 6.03], [10.18, -7.75, 6.03], [10.19, -3.69, 5.96], [13.02, -7.76, 5.95], [13.03, -3.69, 5.96], [1.51, -7.76, 5.96], [1.56, -3.7, 5.98], [4.34, -5.76, 8.0], [4.35, -1.73, 8.08], [7.26, -5.77, 8.06], [7.3, -1.72, 8.0], [10.35, -5.65, 7.8], [10.18, -1.69, 8.03], [13.02, -5.76, 8.03], [13.08, -1.68, 8.05], [1.5, -5.74, 7.99], [1.53, -1.7, 8.09], [4.35, -3.76, 10.04], [4.3, -7.85, 10.04], [7.2, -3.52, 10.01], [7.26, -8.04, 9.91], [10.13, -4.0, 10.03], [10.48, -8.18, 10.26], [13.07, -3.87, 10.02], [13.08, -7.84, 10.06], [1.54, -3.74, 10.01], [1.52, -7.8, 10.0], [3.12, -0.67, 12.43], [6.14, -1.22, 12.39], [9.22, -1.77, 12.35], [12.28, -2.32, 12.36], [1.03, -2.87, 12.42], [4.13, -3.48, 12.48], [7.21, -4.06, 12.58], [10.28, -4.62, 12.45], [13.4, -5.25, 12.36], [2.12, -5.82, 12.32], [5.19, -6.37, 12.37], [8.2, -6.95, 12.64], [11.33, -7.53, 12.48], [0.05, -0.08, 12.45], [4.48, -1.76, 13.13], [7.54, -2.31, 13.1], [10.6, -2.88, 13.08], [13.66, -3.49, 13.03], [2.41, -4.07, 13.05], [5.51, -4.65, 13.11], [8.6, -5.2, 13.18], [11.67, -5.78, 13.02], [0.43, -6.41, 13.02], [3.48, -6.98, 13.02], [6.5, -7.56, 13.11], [9.59, -0.02, 13.06], [12.67, -0.61, 13.09], [1.42, -1.18, 13.12], [1.42, -1.18, 14.99], [4.48, -1.75, 15.0], [7.55, -2.31, 14.99], [10.61, -2.89, 14.95], [13.68, -3.48, 14.93], [2.42, -4.07, 14.95], [5.5, -4.64, 15.0], [8.58, -5.2, 15.05], [11.65, -5.79, 14.93], [0.4, -6.38, 14.93], [3.46, -6.96, 14.94], [6.51, -7.54, 14.99], [9.6, -0.02, 14.97], [12.67, -0.6, 14.97], [2.78, -2.33, 15.6], [5.85, -2.9, 15.61], [8.92, -3.45, 15.61], [11.98, -4.05, 15.56], [0.73, -4.64, 15.56], [3.8, -5.22, 15.59], [6.87, -5.8, 15.63], [9.95, -6.37, 15.59], [13.01, -6.94, 15.55], [1.77, -7.52, 15.58], [4.82, -0.0, 15.61], [7.89, -0.57, 15.6], [10.96, -1.16, 15.58], [-0.28, -1.75, 15.58], [-0.28, -1.74, 17.47], [2.78, -2.33, 17.49], [5.85, -2.9, 17.49], [8.92, -3.46, 17.48], [11.98, -4.04, 17.44], [0.73, -4.63, 17.45], [3.8, -5.21, 17.5], [6.87, -5.79, 17.52], [9.94, -6.37, 17.48], [13.0, -6.94, 17.45], [1.75, -7.52, 17.47], [4.82, 0.01, 17.5], [7.9, -0.57, 17.48], [10.97, -1.15, 17.47], [1.08, -2.9, 18.08], [4.15, -3.47, 18.11], [7.22, -4.04, 18.11], [10.29, -4.62, 18.06], [13.34, -5.2, 18.06], [2.09, -5.78, 18.1], [5.16, -6.36, 18.16], [8.24, -6.95, 18.13], [11.31, -7.51, 18.09], [0.05, 0.02, 18.07], [3.13, -0.57, 18.11], [6.19, -1.14, 18.1], [9.26, -1.72, 18.09], [12.33, -2.31, 18.07], [3.04, -5.78, 1.96], [3.07, -1.71, 1.92], [5.84, -5.72, 1.96], [5.89, -1.65, 2.02], [8.66, -5.64, 1.93], [8.71, -1.61, 2.04], [11.53, -5.69, 1.86], [11.61, -1.64, 1.94], [0.14, -5.74, 1.9], [0.2, -1.69, 1.86], [3.0, -3.72, 3.98], [2.97, -7.74, 3.98], [5.85, -3.7, 3.99], [5.87, -7.75, 4.11], [8.72, -3.67, 3.99], [8.74, -7.77, 4.07], [11.61, -3.69, 3.95], [11.61, -7.75, 3.9], [0.15, -3.7, 3.95], [0.14, -7.74, 3.86], [2.96, -1.68, 6.04], [2.96, -5.74, 5.99], [5.84, -1.66, 6.06], [5.86, -5.79, 6.05], [8.75, -1.71, 5.99], [8.72, -5.71, 5.99], [11.6, -1.67, 6.04], [11.67, -5.71, 5.88], [0.13, -1.69, 6.01], [0.11, -5.72, 5.96], [2.92, -7.75, 7.97], [2.94, -3.74, 8.03], [5.76, -7.82, 8.0], [5.82, -3.76, 8.06], [9.15, -6.63, 9.35], [8.75, -3.69, 8.01], [11.6, -7.8, 8.07], [11.65, -3.68, 7.99], [0.11, -7.73, 8.0], [0.12, -3.74, 7.97], [2.82, -5.78, 10.02], [2.94, -1.64, 10.2], [5.58, -5.95, 10.05], [5.78, -1.66, 10.08], [8.88, -1.83, 10.03], [11.79, -2.0, 10.04], [0.1, -5.76, 10.11], [0.21, -1.75, 10.28], [7.7, -5.78, 10.68]]}, "notes_on_the_results": {"doubts": ["For Si in place of Ni, with one Ni vacancy, at the interface: its route along [001] passes a form with an atom on another element's site, and such routes weren't sought systematically.", "For Si in place of Ni, with one Ni vacancy, at the interface: its route along [1-10] passes a form with an atom on another element's site, and such routes weren't sought systematically.", "For Si in place of Ni, with one Ni vacancy, in the perfect crystal: its lowest form has an atom on another element's site, and might come apart. Such forms weren't sought systematically, so other cells may have one that was missed. In r²SCAN, at the relaxations' settings, it lies 0.13 eV under the lowest relaxed form with none, from which its barriers would be that much lower.", "For Si in place of Ni, with one Ni vacancy, in the perfect crystal: its route in any direction passes a form with an atom on another element's site, and such routes weren't sought systematically."]}, "run_times": ["search for forms and paths on the learned potential PET-MAD, 3 runs (127 to 231 atoms): 34 to 12,253 s each on 16 vCPUs (AMD EPYC, AMD EPYC 9755).", "r²SCAN relaxations of forms, paths and saddles in the DFT code, 36 runs (127 to 231 atoms): 9 to 213 s each on one H100.", "force constants on the learned potential PET-MAD, from which DFT's optimiser starts, 29 runs (127 to 231 atoms): 29 to 672 s each on 8 vCPUs (AMD EPYC, AMD EPYC 9755, Intel Xeon).", "search for forms and paths on the learned potential PET-MAD, 22 runs (127 to 231 atoms): 2 to 3,775 s each on 8 vCPUs (AMD EPYC, AMD EPYC 9755, Intel Xeon).", "r²SCAN single point, with a search for lower electronic states, in the DFT code, 11 runs (127 to 231 atoms): 32 to 59 s each on one H100.", "PBEsol stresses of the perfect crystal, for its lattice, in the DFT code (2 atoms): 5 s on 16 vCPUs (AMD EPYC).", "PBEsol single point, with a search for lower electronic states, in the DFT code, 6 runs (127 to 231 atoms): 22 to 28 s each on one H100.", "RPBE stresses of the perfect crystal, for its lattice, in the DFT code (2 atoms): 7 s on 16 vCPUs (AMD EPYC).", "RPBE single point, with a search for lower electronic states, in the DFT code, 6 runs (127 to 231 atoms): 20 to 25 s each on one H100.", "r²SCAN single point, with a search for lower electronic states, in the DFT code, 2 runs (128 to 232 atoms): 32 to 51 s each on one H200.", "PBEsol single point, with a search for lower electronic states, in the DFT code, 2 runs (128 to 232 atoms): 17 to 26 s each on one H200.", "RPBE single point, with a search for lower electronic states, in the DFT code, 2 runs (128 to 232 atoms): 20 to 22 s each on one H200.", "r²SCAN relaxations of forms, paths and saddles in the DFT code, 5 runs (127 atoms): 175 to 1,361 s each on 8 vCPUs (AMD EPYC, Intel Xeon).", "r²SCAN single point, with a search for lower electronic states, in the DFT code, 3 runs (127 atoms): 204 to 455 s each on 16 vCPUs (AMD EPYC, Intel Xeon)."]}